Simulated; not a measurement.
{"film": "amorphous In–Ga–Zn oxide (In:Ga:Zn = 10:1:1)", "defect": "an oxygen vacancy", "series": "Oxygen vacancies in amorphous In–Ga–Zn oxide (In:Ga:Zn = 10:1:1), from site to site", "method": "Plane-wave PAW DFT in our DFT code, at the one k-point (¼, ¼, ¼) and at the film's own fixed lattice. r²SCAN found the structures, with the middle of a smooth cutoff at 330 eV in the searches and then at 540 eV. HSE06, DD-PBE0 and HISS are single points at those structures, at 510 eV. DD-PBE0 has 1/ε∞ = 0.25 of exact exchange, by the film's calculated ε∞, and HISS is a double range-separated hybrid. An even number of electrons was relaxed without spin, and then tested for a lower magnetic state in r²SCAN, but in the hybrids only at saddles with a narrow gap. \"HSE06, relaxed\" is no single point, but has each structure converged again in HSE06. At each charge DFT relaxed starting structures about the site, and for a full shell that stayed there a learned potential proposed more. The lowest form at the site was taken, which needn't be the lowest in the cell. Where hops were searched, it then settled, step by step, into any lower minimum that it reaches with its electrons kept, either over less than 0.2 eV or, if that minimum is no hop away, by a way no higher than its lowest hop. Values are for the settled form unless they say otherwise. A vacancy lies at that O site of the perfect film which is left over when all O are matched to those by the least movement, so it can move while trapped electrons stay on some of the same metals. An ionised one often settles at another site, and its main level then includes that move. Annealing, which wasn't done, would let an ionised one find lower sites and the glass close up further about it, and so raise its levels. A hop moves an O or H by over 1.5 Å to another site, or changes what an H is bonded to. It keeps any trapped electrons at every minimum and saddle on its way, and in r²SCAN has a barrier back of at least 0.15 eV. Its barrier is r²SCAN's highest saddle over the start, with no zero-point energy or correction for images. Where it has several, those within 0.1 eV of that one were tested too, and some lower ones, as where its prefactor is large. Its rate adds the waiting time over any of them that lengthens the wait by a quarter or more in some method. An untested one may still be the slowest. A rate is along that one way, and counts no time in any minimum but the start. A hop's end may fall further. A single hop may be undone, so these aren't the activation energies of diffusion. Climbing-image nudged elastic bands (NEBs) ran towards the likeliest neighbouring minima. A saddle was sought at each hump, and any that converged was relaxed down both sides, until saddles, or NEBs with no hump, joined the two ends, or a few rounds had run. The lowest hops found are given, with each sort of end in turn. Rates are from harmonic transition-state theory with quantum modes and no thermal expansion, times Skodje and Truhlar's tunnelling factor for a parabolic barrier. A prefactor is one saddle's rate divided by exp(−barrier/kT), so it includes the zero-point energy, which the barrier leaves out. Every method's rate has r²SCAN's prefactor, in which any other mode within 15 cm⁻¹ of zero counts as 15. The modes are the whole cell's, at the lower cutoff. Structures and charges are r²SCAN's. In, Ga and Zn count as bonded to O within 2.65, 2.35 and 2.5 Å, and to H within 2.45, 2.2 and 2.25. A bond to O is broken or made if it passes that by 0.15 Å on both sides. Coordinates are in Å from the O, the vacant site, the H or the middle of two H.", "film's_making": "The film is modelled by 7 cubic, periodic and stoichiometric cells of 177 atoms, with no surface and no hydrogen of their own. A learned potential cooled each from a melt, at 30 K/ps from 1,900 to 700 K, at no pressure. Most compositions were cooled more slowly, but those like this one then tend to crystallise. 1 more of this film's cells was dropped for beginning to crystallise. r²SCAN relaxed the cells to zero pressure, though a cube keeps a shear stress of about 1 GPa, and aged them: it put a vacancy (neutral, and +2) or a proton at each O, or a hydride beside each metal atom, relaxed, undid that and relaxed again, and kept any form that was over 0.04 eV lower with no O–O or metal–metal bond. A wider search can still find lower ones. A sputtered or ALD film isn't made so, and its structure may differ.", "known_errors": "At 34 sites r²SCAN's search was repeated with twice the effort and another seed. Of their 50 lowest barriers, 37 stayed within 0.05 eV. The rest moved by a median of 24%, and three several-fold, mostly as the defect began in another form. At the full cutoff and with opposite finite differences, 12 hops' r²SCAN prefactors moved by 0.08 of a decade (root mean square; 20%), but the harmonic approximation itself wasn't tested. Converged again in cells eight times as large, in r²SCAN at the lower cutoff, 61 barriers moved by 0.10 eV (root mean square; 12% of their mean), and most where the defect rearranges the film widely. Nine more had saddles whose filled level lay over r²SCAN's conduction edge or within 0.3 eV of it, and at least four of those ionised. Even with their electrons kept at the defect, the nine fell by 25% on average (17% in HSE06 at those structures), and two by over 75%. At the same structures, 31 r²SCAN barriers differed in VASP by 0.05 eV (root mean square; 6%). Against the RPA at the same structures, 36 barriers of defects with H were on average 12% lower in r²SCAN, and 7 to 8% in HSE06 and DD-PBE0, while HISS's scattered by 12%. For 24 of bare vacancies, the root mean square difference was 5% in HSE06 and DD-PBE0, 10% in r²SCAN and 14% in HISS. ", "lab_check": "We found no measured barrier or rate that is known to be this defect's, so these values are unchecked. Models of films' anneals and transistors' drift that were built on like calculations have missed their tests against measurements.", "cell": {"atoms": "In60 Ga6 Zn6 O105", "side_Å": 13.31, "film's_density_g/cm³": 6.57}, "site": "cell 6, site 79 (In4), an O that was chosen at random, apart from its cell's others, but its defect then led to a lower form of the cell, in which it needn't be a typical one", "charges": [{"charge": "+2", "start": {"vacant_O_site_in_the_perfect_film,_which_isn't_the_chosen_one": {"its_metals_(and_how_many_O_each_has)": "Ga at 1.87 Å (5 O), In at 2.14 Å (6 O), In at 2.16 Å (7 O)", "Bader_charge_e": -1.29, "electron's_potential_energy_over_the_mean_at_O_eV": 0.48}}, "search": "22 relaxations at neighbouring places, 58 NEBs and 60 saddles", "hops": [{"hop": "the vacancy moves", "saddles_on_the_way": 2, "at_the_highest": "a rearrangement on the way", "film's_change": {"furthest_move": "O by 1.81 Å", "move_over_0.5_Å": "8 O and 4 In", "bonds_broken": "9 In–O", "bonds_made": "7 In–O"}, "saddle": {"its_unstable_mode_moves_most": "O", "moving_O's_metals": "In at 2.12 Å (6 O), In at 2.18 Å (6 O), In at 2.33 Å (6 O), In at 2.64 Å (6 O)", "atoms_within_3.5_Å_of_the_moving_O_xyz": "O 0.00 0.00 0.00; In -2.03 -0.15 -0.58; In 1.50 -1.48 0.54; In 1.48 1.75 0.40; In -0.82 0.27 2.49; O 1.10 -0.31 2.50; O -0.39 2.41 1.42; O 0.69 2.39 -1.34; In 0.42 0.86 -2.73; O 0.87 -2.56 -1.15; O 3.02 0.18 0.50; O -1.52 0.05 -2.75; O -2.26 -2.22 0.26; O -2.72 0.14 1.74; O -2.67 1.91 -0.99; O 0.48 -2.97 1.71", "imaginary_wavenumber_cm⁻¹": 92}, "end": {"metals_about_the_emptied_site": "In4"}, "end_over_the_start_eV": {"r²SCAN": 0.15, "HSE06": 0.27, "DD-PBE0": 0.27, "HISS": 0.4, "HSE06, relaxed": 0.3}, "barrier_eV": {"r²SCAN": 0.78, "HSE06": 0.9, "DD-PBE0": 0.9, "HISS": 1.04}, "barrier's_range_across_methods": {"eV": 0.25, "percent_of_their_mean": 28}, "zero-point_change_eV": -0.04, "other_saddles_that_slow_it": [{"over_r²SCAN's_highest_eV": {"r²SCAN": -0.06, "HSE06": -0.01, "DD-PBE0": -0.01, "HISS": 0.08}, "imaginary_wavenumber_cm⁻¹": 69, "zero-point_change_eV": -0.04, "prefactor_THz": {"100 °C": 32.0, "250 °C": 29.0, "400 °C": 27.0}}], "rates": {"100 °C": {"prefactor_THz": 440.0, "log10_of_the_rate_per_second": {"r²SCAN": 3.5, "HSE06": 1.4, "DD-PBE0": 1.4, "HISS": -1.6}, "range_in_decades": 5.2}, "250 °C": {"prefactor_THz": 400.0, "log10_of_the_rate_per_second": {"r²SCAN": 6.3, "HSE06": 4.8, "DD-PBE0": 4.8, "HISS": 2.7}, "range_in_decades": 3.7}, "400 °C": {"prefactor_THz": 380.0, "log10_of_the_rate_per_second": {"r²SCAN": 7.9, "HSE06": 6.7, "DD-PBE0": 6.7, "HISS": 5.0}, "range_in_decades": 2.9}}, "notes": ["At the saddle, relaxing in HSE06 led to another structure, with a move of 0.6 Å, so that has no value.", "Its rates count the other saddle given too, while the barrier and the prefactor beside them are those of r²SCAN's highest alone. A height over it is from single points at both saddles, as the search left them, with spin tested only at a narrow gap."]}, {"hop": "the vacancy moves", "saddles_on_the_way": 6, "film's_change": {"furthest_move": "O by 1.51 Å", "move_over_0.5_Å": "10 O, 5 In and 1 Ga", "bonds_broken": "8 In–O and 2 Ga–O", "bonds_made": "11 In–O and 1 Ga–O"}, "saddle": {"its_unstable_mode_moves_most": "O", "moving_O's_metals": "Ga at 1.79 Å (4 O), In at 2.12 Å (6 O), In at 2.62 Å (6 O)", "atoms_within_3.5_Å_of_the_moving_O_xyz": "O 0.00 0.00 0.00; Ga 1.55 0.65 -0.61; In -0.80 -1.96 0.18; In -2.42 1.00 -0.18; O -2.36 -1.04 -0.97; O 2.72 -0.77 0.11; O 1.78 2.15 0.55; O -1.96 -1.27 1.78; In 1.95 -0.68 2.15; O -1.85 1.95 1.59; In 0.15 2.68 1.79; O -0.17 2.95 -1.73; O 2.55 0.98 -2.10", "imaginary_wavenumber_cm⁻¹": 103}, "end": {"metals_about_the_emptied_site": "In2Ga"}, "end_over_the_start_eV": {"r²SCAN": 0.55, "HSE06": 0.64, "DD-PBE0": 0.64, "HISS": 0.73, "HSE06, relaxed": 0.7}, "barrier_eV": {"r²SCAN": 1.01, "HSE06": 1.18, "DD-PBE0": 1.18, "HISS": 1.37, "HSE06, relaxed": 1.22}, "barrier's_range_across_methods": {"eV": 0.36, "percent_of_their_mean": 30}, "zero-point_change_eV": -0.04, "other_saddles_that_slow_it": [{"over_r²SCAN's_highest_eV": {"r²SCAN": -0.01, "HSE06": -0.15, "DD-PBE0": -0.15, "HISS": -0.26}, "imaginary_wavenumber_cm⁻¹": 140, "zero-point_change_eV": 0.0, "prefactor_THz": {"100 °C": 1.4, "250 °C": 1.5, "400 °C": 1.5}}], "rates": {"100 °C": {"prefactor_THz": 8.1, "log10_of_the_rate_per_second": {"r²SCAN": -1.5, "HSE06": -3.0, "DD-PBE0": -3.0, "HISS": -5.5, "HSE06, relaxed": -3.6}, "range_in_decades": 4.1}, "250 °C": {"prefactor_THz": 7.1, "log10_of_the_rate_per_second": {"r²SCAN": 2.4, "HSE06": 1.4, "DD-PBE0": 1.5, "HISS": -0.3, "HSE06, relaxed": 1.0}, "range_in_decades": 2.7}, "400 °C": {"prefactor_THz": 6.8, "log10_of_the_rate_per_second": {"r²SCAN": 4.6, "HSE06": 3.9, "DD-PBE0": 3.9, "HISS": 2.6, "HSE06, relaxed": 3.5}, "range_in_decades": 2.0}}, "notes": ["Its rates count the other saddle given too, while the barrier and the prefactor beside them are those of r²SCAN's highest alone. A height over it is from single points at both saddles, as the search left them, with spin tested only at a narrow gap. Relaxed HSE06 takes HSE06's."]}, {"hop": "the vacancy moves", "saddles_on_the_way": 9, "film's_change": {"furthest_move": "O by 1.93 Å", "move_over_0.5_Å": "11 O, 1 Ga and 5 In", "bonds_broken": "10 In–O and 2 Ga–O", "bonds_made": "10 In–O and 1 Ga–O"}, "saddle": {"its_unstable_mode_moves_most": "O", "moving_O's_metals": "In at 2.01 Å (4 O), In at 2.12 Å (6 O), In at 2.50 Å (6 O)", "atoms_within_3.5_Å_of_the_moving_O_xyz": "O 0.00 0.00 0.00; In 0.12 1.72 -1.03; In -0.35 -0.71 1.96; In 2.17 -1.23 -0.10; O 0.76 -2.35 0.90; O 1.19 -1.47 -2.00; In -2.16 -0.63 -1.78; O -1.61 1.00 2.41; O 1.71 0.08 2.56; O -1.52 1.44 -2.32; O 1.85 1.64 -2.13; O -1.78 -2.39 1.50; O -3.34 0.43 -0.37", "imaginary_wavenumber_cm⁻¹": 113}, "end": {"metals_about_the_emptied_site": "In3"}, "end_over_the_start_eV": {"r²SCAN": 0.94, "HSE06": 1.09, "DD-PBE0": 1.09, "HISS": 1.25, "HSE06, relaxed": 1.12}, "barrier_eV": {"r²SCAN": 1.35, "HSE06": 1.57, "DD-PBE0": 1.57, "HISS": 1.89, "HSE06, relaxed": 1.61}, "barrier's_range_across_methods": {"eV": 0.54, "percent_of_their_mean": 34}, "zero-point_change_eV": -0.07, "other_saddles_that_slow_it": [{"over_r²SCAN's_highest_eV": {"r²SCAN": -0.11, "HSE06": -0.14, "DD-PBE0": -0.14, "HISS": -0.14}, "imaginary_wavenumber_cm⁻¹": 118, "zero-point_change_eV": -0.06, "prefactor_THz": {"100 °C": 16.0, "250 °C": 13.0, "400 °C": 11.0}}, {"over_r²SCAN's_highest_eV": {"r²SCAN": -0.12, "HSE06": -0.11, "DD-PBE0": -0.11, "HISS": -0.05}, "imaginary_wavenumber_cm⁻¹": 60, "zero-point_change_eV": -0.08, "prefactor_THz": {"100 °C": 70.0, "250 °C": 51.0, "400 °C": 45.0}}], "rates": {"100 °C": {"prefactor_THz": 100.0, "log10_of_the_rate_per_second": {"r²SCAN": -4.3, "HSE06": -7.3, "DD-PBE0": -7.3, "HISS": -11.7, "HSE06, relaxed": -7.8}, "range_in_decades": 7.3}, "250 °C": {"prefactor_THz": 80.0, "log10_of_the_rate_per_second": {"r²SCAN": 0.7, "HSE06": -1.4, "DD-PBE0": -1.4, "HISS": -4.6, "HSE06, relaxed": -1.7}, "range_in_decades": 5.2}, "400 °C": {"prefactor_THz": 72.0, "log10_of_the_rate_per_second": {"r²SCAN": 3.4, "HSE06": 1.8, "DD-PBE0": 1.8, "HISS": -0.7, "HSE06, relaxed": 1.6}, "range_in_decades": 4.1}}, "notes": ["Its rates count the other saddles given too, while the barrier and the prefactor beside them are those of r²SCAN's highest alone. A height over it is from single points at both saddles, as the search left them, with spin tested only at a narrow gap. Relaxed HSE06 takes HSE06's."]}]}, {"charge": "0", "start": {"vacant_O_site_in_the_perfect_film": {"its_metals_(and_how_many_O_each_has)": "In at 2.09 Å (5 O), In at 2.15 Å (6 O), In at 2.26 Å (5 O), In at 2.42 Å (6 O)", "Bader_charge_e": -1.26, "electron's_potential_energy_over_the_mean_at_O_eV": -0.08}, "trapped_electrons": {"of_the_highest_filled_level": "In with 3 O has 26% (and gains 0.80 e), In with 5 O has 10% (and gains 0.28 e)", "closest_of_those_metals": "In–In at 3.20 Å, against 3.72 in the perfect film"}}, "search": "15 relaxations at neighbouring places, 20 NEBs and 20 saddles", "ionising": "It can give electrons to the conduction band. In r²SCAN the lowest such way found has its top 0.22 eV over the start. That is only an upper bound, and has no rate, since the band lies well over its true edge at this k-point. That way is lower than any hop that was found at this charge, so in r²SCAN it would probably ionise first.", "hops": [{"hop": "the vacancy moves", "saddles_on_the_way": 1, "film's_change": {"furthest_move": "O by 2.22 Å", "move_over_0.5_Å": "2 O", "bonds_broken": "4 In–O", "bonds_made": "4 In–O"}, "saddle": {"its_unstable_mode_moves_most": "O", "moving_O's_metals": "In at 2.07 Å (4 O), In at 2.11 Å (5 O), In at 2.26 Å (6 O)", "atoms_within_3.5_Å_of_the_moving_O_xyz": "O 0.00 0.00 0.00; In -0.71 1.46 -1.28; In -0.17 -1.21 1.73; In 2.15 -0.25 -0.67; O 1.99 -1.16 1.44; O 1.36 1.79 -1.68; O -2.41 -1.15 1.36; In -0.49 -1.62 -2.51; O 2.92 1.37 0.53", "imaginary_wavenumber_cm⁻¹": 141}, "end": {"trapped_electrons": {"of_the_highest_filled_level": "In with 4 O has 18% (and gains 0.56 e), In with 4 O has 15% (and gains 0.48 e)", "closest_of_those_metals": "In–In at 3.07 Å, against 3.65 in the perfect film"}, "metals_about_the_emptied_site": "In3"}, "end_over_the_start_eV": {"r²SCAN": 0.03, "HSE06": 0.04, "DD-PBE0": 0.04, "HISS": 0.04, "HSE06, relaxed": 0.06}, "barrier_eV": {"r²SCAN": 0.95, "HSE06": 1.04, "DD-PBE0": 1.1, "HISS": 1.32, "HSE06, relaxed": 1.08}, "barrier's_range_across_methods": {"eV": 0.37, "percent_of_their_mean": 34}, "zero-point_change_eV": -0.01, "rates": {"100 °C": {"prefactor_THz": 2.8, "log10_of_the_rate_per_second": {"DD-PBE0": -2.4, "HISS": -5.4}, "range_in_decades": 3.0}, "250 °C": {"prefactor_THz": 2.7, "log10_of_the_rate_per_second": {"DD-PBE0": 1.9, "HISS": -0.3}, "range_in_decades": 2.2}, "400 °C": {"prefactor_THz": 2.7, "log10_of_the_rate_per_second": {"DD-PBE0": 4.2, "HISS": 2.5}, "range_in_decades": 1.7}}, "notes": ["At the saddle, in r²SCAN, HSE06 and relaxed HSE06, the highest filled level lies over the conduction edge or within 0.3 eV of it, so in a larger cell the band may take its electrons."]}]}], "note_on_the_runs": "A run of rough relaxations has up to four, with the time of all and the steps of the longest.", "run_times": ["rough r²SCAN relaxations of a search, in our DFT code, 8 runs (176 atoms): 121 to 500 s each on 8 vCPUs (AMD EPYC).", "rough r²SCAN bands, with their saddles and descents, in our DFT code, 78 runs (176 atoms): 110 to 3,225 s each on 8 vCPUs (AMD EPYC, AMD EPYC 9755, Intel Xeon).", "rough r²SCAN relaxations of a search, in our DFT code, 4 runs (176 atoms): 114 to 602 s each on 4 vCPUs (AMD EPYC).", "r²SCAN saddle search and single point, in our DFT code, 4 runs (176 atoms): 232 to 761 s each on 8 vCPUs (AMD EPYC, Intel Xeon).", "single points in HSE06, DD-PBE0, HISS, with the search for lower states, in our DFT code, 8 runs (176 atoms): 44 to 249 s each on one H100.", "HSE06 saddle search and single point, in our DFT code, 4 runs (176 atoms): 32 to 95 s each on one H100.", "r²SCAN relaxation and single point, in our DFT code, 5 runs (176 atoms): 189 to 492 s each on 8 vCPUs (AMD EPYC, AMD EPYC 9755).", "HSE06 relaxation and single point, in our DFT code, 4 runs (176 atoms): 23 to 27 s each on one H100.", "the whole cell's rough r²SCAN force constants, by finite differences, in our DFT code, 11 runs (176 atoms): 213 to 379 s each on one H100.", "single points in r²SCAN, HSE06, DD-PBE0, HISS, with the search for lower states, in our DFT code, 8 runs (176 atoms): 42 to 61 s each on one H100."]}